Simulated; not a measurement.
{"formula": "TaPd4Pt4", "space_group": "I4/mmm", "property": "plasma frequency and Fermi velocity", "method": {"name": "r²SCAN", "program": "The DFT code and BoltzTraP2 26.3.1", "known_error": "In our tests on 28 metals, its plasma frequencies missed the measured ones by 13% in the median and were mostly too high, most of all in the magnets Fe and FeSn, at 1.7 and 2.6 times the measured."}, "notes": ["BoltzTraP2 interpolated the bands from 997 irreducible k-points. The sums over the Fermi surface are at 300 K, without spin–orbit coupling. The plasma frequency is Drude's, unscreened. All electrons are taken to have one mean free path λ, which isn't calculated. Correlations that make electrons heavier are left out."], "values": {"plasma_frequency_eV": 5.21, "rms_fermi_velocity_1e5_m_per_s": 4.08, "resistivity_times_mean_free_path_1e-16_ohm_m2": 8.96, "lowest_plasma_frequency_eV": 4.74, "highest_plasma_frequency_eV": 5.43, "resistivity_times_mean_free_path_along_best_axis_1e-16_ohm_m2": 8.55, "resistivity_times_mean_free_path_along_worst_axis_1e-16_ohm_m2": 9.93}, "structure": {"cell": {"a": 8.339, "c": 3.947}, "sites": [["Ta", "2a", 0, 0, 0], ["Pd", "8i", 0.3303, 0, 0], ["Pt", "8h", 0.3369, 0.3369, 0]], "relaxed_in": "r²SCAN", "starting_structure": "a guess, made by putting other elements into another crystal's structure, and relaxing or resizing it with learned potentials"}, "ground_state": {"method": "r²SCAN", "program": "dft", "energy_above_hull_meV_per_atom": 0, "magnetic_order": "none"}, "notes_on_the_results": {"notes": ["The plasma frequency is 5.43 eV in the ab plane and 4.74 along c, with a root mean square of 5.21. On their own k-mesh, these sums have 0.95 states per eV and atom at the Fermi level.", "The resistivity times λ is 8.55 × 10⁻¹⁶ Ω m² in the ab plane and 9.93 along c, with a harmonic mean of 8.96."]}, "run_times": {"this_property": ["r²SCAN single point with band energies (9 atoms, 320 k-points, bands at 78 k-points): 19 s on 4 vCPUs (AMD EPYC).", "r²SCAN single point with band energies, 6 runs (9 atoms, 320 k-points): from 10 s (bands at 159 k-points) to 36 s (bands at 997 k-points) on 16 vCPUs (AMD EPYC), summing to 1.8 min.", "BoltzTraP2, band interpolation and Boltzmann transport, 4 runs (9 atoms, 7 bands): from 12 s (78 irreducible k-points) to 19 s (997 irreducible k-points) on 4 vCPUs (AMD EPYC), summing to 56 s.", "Together these used 33 vCPU-minutes."]}}